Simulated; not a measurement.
{"material": "Pnma HfSi(001) on R-3c Al₆Ge₅(11-20)", "family": "metals on semiconductors and insulators", "design": {"substrate": "Al6Ge5", "film": "HfSi", "fit": 1}, "method": "One abrupt interface between two stoichiometric slabs in vacuum, at 0 K, with the film strained to the substrate. Indices are on the axes of each space group's standard setting. Each crystal was relaxed beforehand in r²SCAN+rVV10 in VASP. The learned potential PET-MAD ranked its faces and endings, and with D3 chose the arrangement, and but for magnetic metals and some other magnets set the film's thinning and inner displacements and each slab's far face, which DFT holds as they are. r²SCAN+rVV10 in our DFT code (PAW, 480 eV, dipole correction) relaxed up to 6 Å on each side of the interface, and the same atoms of each slab alone, for up to three pairs of endings. The values are those of the pair with the highest work of separation less the cost of its two cuts, which is the potential's less what the bare slabs gain in DFT. Band edges are those of the unstrained bulk crystals in HSE06, plus any spin–orbit shift from r²SCAN in VASP, lined up by the atoms' potentials in each slab's middle, and followed to the interface along any field there.", "check_against_measurements": {"summary": "The barriers were compared with published measurements on 249 pairs, whatever face was measured and with a pair's two barriers related by its measured gap, and were 0.45 eV off for electrons and 0.53 for holes (root mean square), with the largest misses on wide gaps. Their differences between two substrates under one metal beat predicting none, though for electrons only narrowly without the gaps of over 5 eV, but those between two metals on one substrate didn't: they were 0.44 eV off against 0.38, though 70% of those measured at 0.2 eV or more had the right sign. The works were compared with those of 62 pairs, mostly from liquid drops on ceramics or glass and then raised by 28% (the median by which the solid metals' calculated surface energies exceed their liquids' measured surface tensions), and were 0.76 J/m² too high on average, most of all on nitrides, SiC and diamond, and their differences were worse than predicting none (1.04 against 0.54 J/m²). The dipole is unchecked. Where two metals' barriers were calculated to differ by 0.65 eV or more, the measured difference was typically a third of that, so a ranking of metals is the calculation's, and may not hold in real contacts. The 25 electron barriers that were calculated at 0.6 eV or less, with 1.5 eV or more for holes, were 0.5 eV too low on average. About a fifth of the library was added after this comparison: most of its magnets, ordered alloys and semimetals, every crystal of over 24 atoms, and those with Pr, Nd or a noble gas. Eleven electron barriers with those metals, seven of them Cr's, were then 0.77 eV off, or 0.43 without Cr on BN, which was 2.2 eV too low. Three more were stopped unfinished.", "properties": {"electron barrier": {"bar": "missed, with an error in a change of substrate of 0.63 eV, against a bar of 0.40 and 1.31 for predicting no change", "least_change_taken_as_resolved": "0.65 eV"}, "hole barrier": {"bar": "missed, with an error in a change of substrate of 0.80 eV, against a bar of 0.40 and 1.71 for predicting no change", "least_change_taken_as_resolved": "0.8 eV"}}, "failed": {"a barrier's change between two metals on one substrate": "an error of 0.44 eV, against a bar of 0.40 and 0.38 for predicting no change", "work of separation": "an error in a change of 1.04 J/m², against a bar of 0.45 and 0.54 for predicting no change"}}, "known_limit": "Against measurements of liquid metals on crystals with a gap, this method's works of separation did worse than predicting no change. They are those of ideal, clean faces, and can be many times the measured ones, above all on diamond, SiC and nitrides.", "warnings": ["Nothing tests how far the two crystals would react in time, or whether this interface could be grown. Other faces, endings or oxygen contents can give very different values."], "caution": "Some of these results are doubtful; see the notes after them.", "substrate": {"formula": "Al6Ge5", "space_group": "R-3c", "lattice_lengths_A": [11.421, 11.421, 11.629], "face": "(11-20)", "cells_in_the_ending": 1, "outer_planes_before_relaxing": "Al₂Ge₂, Al₂Ge at 0.5 Å, Al₂ at 1.8 Å, Ge₄ at 2.3 Å", "on_the_relaxed_bare_face": "each element's outermost atom lies at a depth of 0.0 Å for Al and 0.1 Å for Ge", "hse06_gap_eV": 0.81, "r2scan_rvv10_gap_without_spin_orbit_coupling_eV": 0.7, "spin_orbit_coupling_included": true, "bare_ionisation_energy_eV": 4.61, "bare_electron_affinity_eV": 3.8}, "film": {"formula": "HfSi", "space_group": "Pnma", "lattice_lengths_A": [6.853, 3.761, 5.218], "face": "(001)", "cells_in_the_ending": 1, "outer_planes_before_relaxing": "HfSi, HfSi at 1.3 Å, HfSi at 2.6 Å", "on_the_relaxed_bare_face": "each element's outermost atom lies at a depth of 0.0 Å for Si and 0.1 Å for Hf", "note": "The lattice lengths are the unstrained crystal's, and the bare levels the strained film's.", "bare_work_function_eV": 3.8}, "fit": "3 cells of HfSi(001) on 1 of Al₆Ge₅(11-20), with [1-10] along [1-10-1], in 76.7 Å² and 148 atoms; the film is strained by +3.1% and −3.8% in the plane and +0.1% along its normal", "values": {"electron_barrier_eV": 0.56, "hole_barrier_eV": 0.24, "work_of_separation_J_per_m2": 2.66, "shortest_distance_across_A": 2.49, "interface_dipole_eV": -0.56}, "standard_errors": {}, "definitions": {"electron_barrier_eV": "The substrate's conduction edge less the Fermi level.", "hole_barrier_eV": "The Fermi level less the substrate's valence edge.", "work_of_separation_J_per_m2": "The energy to part the interface into two relaxed slabs, with the film still strained.", "shortest_distance_across_A": "The shortest distance between an atom of the substrate and one of the film.", "interface_dipole_eV": "How far joining raises the film's levels against the substrate's, from where a common vacuum level puts them."}, "search": ["the learned potential PET-MAD, with D3's dispersion, relaxed 32 placings of 2 pairs of endings, and has a work of separation of 2.71 J/m² for this one", "Al₆Ge₅ ends, before relaxing and in one cell of its face, in Al₂Ge₂, Al₂Ge at 0.5 Å, Al₂ at 1.8 Å, Ge₄ at 2.3 Å", "HfSi ends, before relaxing and in one cell of its face, in HfSi, HfSi at 1.3 Å, HfSi at 2.6 Å"], "other_endings": ["in the same DFT with Al₆Ge₅ ending in Ge₂, Al₂ at 0.5 Å, Al₂Ge₃ at 1.9 Å, Al₂ at 2.3 Å (the cut goes through a plane of Ge₄, and leaves it partly filled, with Ge₂), which ranks 0.44 J/m² behind: electron barrier 0.37 eV, hole barrier 0.44 eV, dipole −0.69 eV and work of separation 2.24 J/m², with a bare ionisation energy of 4.93 eV for Al₆Ge₅ and Si–Ge nearest across (its joined cell's furthest atom, of Ge, moved 2.72 Å; less sure, for a field in a slab, states deep in a bare slab's gap, a rearranged joined cell and a rearranged bare slab)"], "bonding": "shortest distance across 2.49 Å (Si–Ge, the film's atom first); contacts within 1.17 times their covalent radii and 0.7 Å of both atoms' shortest: Si–Ge 3.9 per nm² at 2.49–2.57 Å, Si–Al 7.8 per nm² at 2.55–2.69 Å, Hf–Ge 7.8 per nm² at 2.69–2.86 Å, Hf–Al 14.3 per nm² at 2.85–3.46 Å", "structure": {"cell_A": [[7.649, 0.0, 0.0], [-1.756, 10.025, 0.0], [0.0, 0.0, 48.0]], "symbols": "Al Al Ge Ge Al Al Ge Al Al Ge Ge Ge Ge Al Al Ge Al Al Ge Ge Al Al Al Al Ge Ge Al Al Ge Al Al Ge Ge Ge Ge Al Al Ge Al Al Ge Ge Al Al Al Al Ge Ge Al Al Ge Al Al Ge Ge Ge Ge Al Al Ge Al Al Ge Ge Al Al Al Al Ge Ge Al Al Ge Al Al Ge Ge Ge Ge Al Al Ge Al Al Ge Ge Al Al Hf Si Si Hf Hf Si Si Hf Hf Si Si Hf Hf Si Si Hf Hf Si Si Hf Hf Si Si Hf Hf Si Si Hf Hf Si Si Hf Hf Si Si Hf Hf Si Si Hf Hf Si Si Hf Hf Si Si Hf Hf Si Si Hf Hf Si Si Hf Hf Si Si Hf", "substrate_atoms": 88, "positions_from_the_learned_potential_A": [[3.37, 0.94, 6.88], [-0.42, 4.09, 6.9], [5.34, 8.86, 6.81], [3.51, 6.19, 6.79], [2.86, 8.69, 6.87], [5.98, 6.37, 6.86], [1.47, 2.51, 7.11], [0.96, 0.32, 8.32], [2.0, 4.7, 8.31], [5.92, 3.56, 8.97], [0.09, 6.37, 8.75], [4.68, 1.46, 8.96], [1.11, 8.67, 8.75], [4.47, 9.55, 9.23], [4.38, 5.51, 9.21], [4.42, 7.52, 10.71], [2.9, 1.73, 10.68], [0.06, 3.28, 10.69], [0.59, 0.72, 10.84], [2.37, 4.3, 10.83], [2.15, 8.77, 11.08], [-0.96, 6.26, 11.08], [2.83, 6.31, 12.27], [6.01, 8.73, 12.27], [6.14, 4.26, 12.57], [4.46, 0.75, 12.57], [3.8, 3.29, 12.76], [6.8, 1.73, 12.76], [0.6, 7.52, 12.85], [0.37, 5.3, 14.07], [0.82, 9.74, 14.07], [5.05, 8.59, 14.56], [0.84, 1.44, 14.56], [3.79, 6.45, 14.56], [2.1, 3.58, 14.56], [5.52, 4.73, 15.06], [5.08, 0.29, 15.06], [5.3, 2.51, 16.28], [2.09, 6.74, 16.36], [-0.9, 8.3, 16.36], [-0.25, 5.76, 16.56], [1.44, 9.27, 16.56], [3.06, 3.72, 16.86], [-0.11, 1.29, 16.86], [3.71, 1.29, 17.98], [6.88, 3.72, 17.98], [5.26, 9.27, 18.28], [3.58, 5.76, 18.28], [2.92, 8.3, 18.47], [5.92, 6.74, 18.47], [1.47, 2.51, 18.56], [1.25, 0.29, 19.78], [1.69, 4.73, 19.78], [5.93, 3.58, 20.27], [-0.03, 6.45, 20.27], [4.67, 1.44, 20.27], [1.22, 8.59, 20.27], [4.64, 9.74, 20.77], [4.2, 5.3, 20.77], [4.42, 7.52, 21.99], [2.97, 1.73, 22.07], [-0.03, 3.29, 22.07], [0.63, 0.75, 22.27], [2.31, 4.26, 22.27], [2.18, 8.73, 22.57], [-0.99, 6.31, 22.57], [2.83, 6.3, 23.72], [6.06, 8.73, 23.59], [6.1, 4.23, 23.95], [4.4, 0.75, 24.03], [3.74, 3.28, 24.24], [6.78, 1.7, 24.21], [0.6, 7.53, 24.2], [0.39, 5.28, 25.29], [0.69, 9.71, 25.45], [5.12, 8.58, 25.85], [0.8, 1.47, 26.08], [3.86, 6.46, 25.99], [2.08, 3.63, 26.09], [5.48, 4.65, 26.42], [5.13, 0.19, 26.46], [5.34, 2.43, 27.56], [3.4, 7.07, 28.36], [-1.14, 8.44, 27.87], [-0.27, 5.75, 27.67], [1.56, 8.89, 27.67], [1.85, 4.38, 28.52], [-0.03, 1.26, 28.49], [3.56, 5.63, 41.11], [3.03, 8.18, 41.21], [5.95, 6.48, 40.16], [6.56, 3.86, 39.98], [3.83, 7.72, 38.6], [4.46, 5.1, 38.59], [-0.36, 3.44, 37.4], [-0.99, 6.06, 37.37], [3.69, 5.55, 36.03], [3.07, 8.17, 35.97], [5.91, 6.5, 34.81], [6.54, 3.88, 34.76], [3.83, 7.73, 33.43], [4.44, 5.12, 33.38], [-0.37, 3.45, 32.24], [-1.02, 6.08, 32.12], [3.65, 5.49, 30.79], [3.1, 8.16, 30.82], [5.75, 6.52, 29.52], [6.55, 3.9, 29.58], [5.53, 8.97, 41.11], [6.75, 1.5, 41.21], [0.26, 9.82, 40.16], [0.88, 7.2, 39.98], [-0.1, 1.04, 38.6], [-1.23, 8.45, 38.59], [1.6, 6.78, 37.4], [0.98, 9.4, 37.37], [5.66, 8.9, 36.03], [6.79, 1.48, 35.97], [0.23, 9.84, 34.81], [0.85, 7.23, 34.76], [-0.11, 1.04, 33.43], [-1.24, 8.46, 33.36], [1.61, 6.78, 32.24], [0.97, 9.4, 32.12], [5.68, 8.95, 30.73], [6.79, 1.52, 30.87], [0.26, 9.93, 29.54], [0.82, 7.18, 29.67], [1.6, 2.29, 41.11], [1.07, 4.84, 41.21], [3.98, 3.14, 40.16], [4.6, 0.52, 39.98], [1.87, 4.38, 38.6], [2.49, 1.76, 38.59], [5.32, 0.1, 37.4], [4.7, 2.71, 37.37], [1.73, 2.21, 36.03], [1.1, 4.83, 35.97], [3.95, 3.16, 34.81], [4.57, 0.54, 34.76], [1.85, 4.38, 33.45], [2.48, 1.77, 33.37], [5.32, 0.1, 32.2], [4.69, 2.72, 32.14], [1.73, 2.23, 30.79], [1.07, 4.82, 30.92], [3.91, 3.15, 29.53], [4.63, 0.55, 29.54]], "relaxed_positions_A": [[3.37, 0.94, 6.88], [-0.42, 4.09, 6.9], [5.34, 8.86, 6.81], [3.51, 6.19, 6.79], [2.86, 8.69, 6.87], [5.98, 6.37, 6.86], [1.47, 2.51, 7.11], [0.96, 0.32, 8.32], [2.0, 4.7, 8.31], [5.92, 3.56, 8.97], [0.09, 6.37, 8.75], [4.68, 1.46, 8.96], [1.11, 8.67, 8.75], [4.47, 9.55, 9.23], [4.38, 5.51, 9.21], [4.42, 7.52, 10.71], [2.9, 1.73, 10.68], [0.06, 3.28, 10.69], [0.59, 0.72, 10.84], [2.37, 4.3, 10.83], [2.15, 8.77, 11.08], [-0.96, 6.26, 11.08], [2.83, 6.31, 12.27], [6.01, 8.73, 12.27], [6.14, 4.26, 12.57], [4.46, 0.75, 12.57], [3.8, 3.29, 12.76], [6.8, 1.73, 12.76], [0.6, 7.52, 12.85], [0.37, 5.3, 14.07], [0.82, 9.74, 14.07], [5.05, 8.59, 14.56], [0.84, 1.44, 14.56], [3.79, 6.45, 14.56], [2.1, 3.58, 14.56], [5.52, 4.73, 15.06], [5.08, 0.29, 15.06], [5.3, 2.51, 16.28], [2.09, 6.74, 16.36], [-0.9, 8.3, 16.36], [-0.25, 5.76, 16.56], [1.44, 9.27, 16.56], [3.06, 3.72, 16.86], [-0.11, 1.29, 16.86], [3.71, 1.29, 17.98], [6.88, 3.72, 17.98], [5.26, 9.27, 18.28], [3.58, 5.76, 18.28], [2.92, 8.3, 18.47], [5.92, 6.74, 18.47], [1.47, 2.51, 18.56], [1.25, 0.29, 19.78], [1.69, 4.73, 19.78], [5.93, 3.58, 20.27], [-0.03, 6.45, 20.27], [4.67, 1.44, 20.27], [1.22, 8.59, 20.27], [4.64, 9.74, 20.77], [4.2, 5.3, 20.77], [4.42, 7.52, 21.99], [2.97, 1.73, 22.07], [-0.03, 3.29, 22.07], [0.63, 0.75, 22.27], [2.31, 4.26, 22.27], [2.18, 8.73, 22.57], [-0.99, 6.31, 22.57], [2.83, 6.31, 23.7], [6.04, 8.74, 23.62], [6.09, 4.22, 23.94], [4.4, 0.75, 24.04], [3.72, 3.28, 24.25], [6.79, 1.7, 24.2], [0.6, 7.53, 24.19], [0.38, 5.28, 25.28], [0.69, 9.71, 25.49], [5.1, 8.57, 25.89], [0.79, 1.47, 26.09], [3.88, 6.42, 25.95], [2.06, 3.61, 26.11], [5.52, 4.62, 26.42], [5.13, 0.23, 26.49], [5.33, 2.45, 27.61], [3.29, 6.79, 28.29], [-1.21, 8.5, 27.94], [-0.26, 5.75, 27.7], [1.6, 8.88, 27.69], [1.81, 4.25, 28.57], [0.03, 1.34, 28.51], [3.58, 5.63, 41.19], [3.05, 8.18, 41.3], [5.96, 6.48, 40.25], [6.58, 3.86, 40.06], [3.85, 7.72, 38.69], [4.47, 5.1, 38.68], [-0.35, 3.44, 37.49], [-0.97, 6.06, 37.46], [3.71, 5.55, 36.12], [3.08, 8.17, 36.06], [5.93, 6.5, 34.9], [6.55, 3.88, 34.84], [3.82, 7.73, 33.5], [4.44, 5.11, 33.43], [-0.37, 3.45, 32.31], [-1.01, 6.07, 32.18], [3.68, 5.5, 30.84], [3.15, 8.16, 30.81], [5.76, 6.54, 29.52], [6.56, 3.91, 29.64], [5.54, 8.97, 41.19], [6.77, 1.5, 41.3], [0.28, 9.82, 40.25], [0.9, 7.2, 40.06], [-0.08, 1.04, 38.69], [-1.21, 8.45, 38.68], [1.61, 6.78, 37.49], [0.99, 9.4, 37.46], [5.67, 8.9, 36.12], [6.8, 1.48, 36.06], [0.24, 9.84, 34.9], [0.87, 7.23, 34.84], [-0.11, 1.05, 33.51], [-1.24, 8.46, 33.42], [1.62, 6.79, 32.31], [0.99, 9.39, 32.19], [5.73, 8.95, 30.82], [6.81, 1.5, 30.9], [0.28, 9.92, 29.56], [0.84, 7.18, 29.69], [1.61, 2.29, 41.19], [1.09, 4.84, 41.3], [4.0, 3.13, 40.25], [4.62, 0.52, 40.06], [1.88, 4.38, 38.69], [2.51, 1.76, 38.68], [5.33, 0.1, 37.49], [4.71, 2.71, 37.46], [1.74, 2.21, 36.12], [1.12, 4.83, 36.06], [3.96, 3.16, 34.9], [4.59, 0.54, 34.84], [1.85, 4.38, 33.52], [2.48, 1.77, 33.43], [5.33, 0.09, 32.28], [4.7, 2.71, 32.2], [1.76, 2.22, 30.85], [1.1, 4.83, 30.96], [3.93, 3.13, 29.55], [4.65, 0.54, 29.6]], "largest_force_eV_per_A": 0.038}, "notes_on_the_results": {"warnings": ["The slab of Al₆Ge₅ carries a field, by which its levels are put 0.17 eV lower at the interface than in its middle. The values are less sure for that.", "Alone, the slab of Al₆Ge₅ has states deep in its gap, as a face that isn't fully reconstructed does. Its bare levels, the dipole and the work may therefore be far from a real surface's, and so may the line-up where the crystals hardly bond.", "The joined cell has rearranged, moving an atom of Al in Al₆Ge₅ by 1.4 Å, and another search could end elsewhere.", "Alone, the slab of Al₆Ge₅ has rearranged, moving an atom of Al by 1.7 Å. Its bare levels are that slab's, and the work is measured against it."]}, "run_times": ["structure search with the learned potential PET-MAD and D3 (148 atoms): 300 s on 16 vCPUs (AMD EPYC).", "r²SCAN+rVV10 potentials and edges of a bulk crystal in our DFT code (22 atoms): 7 s on 16 vCPUs (AMD EPYC).", "HSE06 band edges of a bulk crystal in our DFT code (22 atoms): 8 s on 60 vCPUs (AMD EPYC).", "r²SCAN+rVV10 relaxation of a slab in our DFT code, 5 runs (60 to 148 atoms): 80 to 519 s each on 16 vCPUs (AMD EPYC, Intel Xeon).", "r²SCAN+rVV10 single point of a slab in our DFT code, 5 runs (60 to 148 atoms): 56 to 396 s each on 16 vCPUs (AMD EPYC, Intel Xeon)."]}